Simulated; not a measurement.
{"formula": "Ru2Sn3", "space_group": "Pcca", "property": "plasma frequency and Fermi velocity", "method": {"name": "r²SCAN", "program": "The DFT code and BoltzTraP2 26.3.1", "known_error": "In our tests on 28 metals, its plasma frequencies missed the measured ones by 13% in the median and were mostly too high, most of all in the magnets Fe and FeSn, at 1.7 and 2.6 times the measured."}, "notes": ["BoltzTraP2 interpolated the bands from 4800 irreducible k-points. The sums over the Fermi surface are at 300 K, without spin–orbit coupling. The plasma frequency is Drude's, unscreened. All electrons are taken to have one mean free path λ, which isn't calculated. Correlations that make electrons heavier are left out."], "caution": "Some of these results are doubtful; see the notes after them.", "structure": {"cell": {"a": 6.187, "b": 6.203, "c": 9.974}, "sites": [["Ru", "4d", 0.25, 0, 0.0631], ["Ru", "4e", 0.25, 0.5, 0.1888], ["Sn", "4c", 0, 0.1552, 0.25], ["Sn", "8f", 0.0838, 0.3023, 0.9175]], "relaxed_in": "r²SCAN", "starting_structure": "a guess, made by putting other elements into another crystal's structure, and relaxing or resizing it with learned potentials"}, "values": {"plasma_frequency_eV": 0.52, "rms_fermi_velocity_1e5_m_per_s": 2.37, "resistivity_times_mean_free_path_1e-16_ohm_m2": 634, "lowest_plasma_frequency_eV": 0.43, "highest_plasma_frequency_eV": 0.65, "resistivity_times_mean_free_path_along_best_axis_1e-16_ohm_m2": 562, "resistivity_times_mean_free_path_along_worst_axis_1e-16_ohm_m2": 686}, "ground_state": {"method": "r²SCAN", "program": "dft", "energy_above_hull_meV_per_atom": 0, "magnetic_order": "none"}, "notes_on_the_results": {"notes": ["The plasma frequency is 0.65 eV along c, 0.44 along b and 0.43 along a, with a root mean square of 0.52. On their own k-mesh, these sums have 0.035 states per eV and atom at the Fermi level.", "The resistivity times λ is 562 × 10⁻¹⁶ Ω m² along c, 668 along a and 686 along b, with a harmonic mean of 634.", "In this method it has few carriers, whose number rests on a slight overlap of the bands, so these figures are only rough.", "The remaining notes are on the crystal's structure and ground state.", "The ground state's bands, in r²SCAN, touch or overlap only slightly, and that functional can close a real gap.", "Spin–orbit coupling takes the ground state's density of states at the Fermi level from 0.04 to 0.00 per eV per atom."]}, "run_times": {"this_property": ["r²SCAN single point with band energies, 17 runs (20 atoms, 120 k-points): from 24 s (bands at 50 k-points) to 3.4 min (bands at 800 k-points) on 16 vCPUs, summing to 26 min.", "BoltzTraP2, band interpolation and Boltzmann transport, 5 runs (20 atoms, 5 bands): from 2 s (108 irreducible k-points) to 14 s (1,694 irreducible k-points) on 4 vCPUs (AMD EPYC), summing to 25 s.", "BoltzTraP2, band interpolation and Boltzmann transport (20 atoms, 5 bands, 4,800 irreducible k-points): 72 s on 32 vCPUs (Intel Xeon).", "Together these used 7.6 vCPU-hours."]}}